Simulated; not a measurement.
{"property": "cleavage with guests", "host": "NiAl", "host_structure": "B2", "plane": "(1 1 0)", "guest": "C between sites", "coverage": "2.16 per nm², which is 1 in 4 of the plane's own cells", "series": ["The cleavage of B2 NiAl on (1 1 0), with guests between sites, 1 in 4 cells", "The cleavage of B2 NiAl on (1 1 0), with C between sites"], "definition": "The guests lie in an ordered sheet at the cut. The work of separation is the energy to part the crystal at a cut, per unit area, and so is the sum of the two new faces' energies. The rigid one moves the two sides apart with no atom relaxed, and the traction is its slope with the opening. The relaxed work's change for each guest is the guest's energy on the new face less that in the crystal, which is the segregation energy in Rice and Wang's theory of embrittlement. A negative one weakens the crystal. The number of guests is fixed, as in a fast fracture, and every cell is neutral. The relaxed work takes them from their lowest form in the crystal to their lowest on a face, and the rigid one parts the crystal as it has relaxed around them. The rigid values are those of one cut. The cut one layer further along, or one that leaves the guests on the other half, can be weaker. Other defects of the same atoms in the crystal, such as a guest on a host atom's site, with that atom pushed out, weren't searched, and may be lower. The z axis is the plane's normal, so a slab's upper face is (1 1 0).", "method": "r²SCAN in VASP 6.6.1 (a patched build), on 56 sites that are 14.2 Å thick, in a cell of 7.01 × 7.01 Å at 71°, with about 12.5 Å of vacuum once they're apart. The learned potential PET-MAD ranked the plane's cuts, of which r²SCAN's lowest was taken, and searched the clean faces for a reconstruction in this cell. It then relaxed the guest from a grid over the faces and from just under them, and from the crystal's empty spheres near the cut, in 190 relaxations. r²SCAN relaxed the lowest forms, and every value and structure here is DFT's. In the crystal the plane's lattice and the cell's lean were held, and its height relaxed on the coarser mesh, so the traction at no opening isn't quite zero. Moments were tried with the guest in the crystal and on a face. In the guest's relaxations, the host's own atoms were given moments only on a face whose clean form has some. Proposed forms in which a layer peels off were left out, since in a metastable crystal they begin another phase. So were clean faces on which the search's heat or hard shakes had put an atom on another element's site, or sunk one metal below another, which takes diffusion. The slab's middle, with 8 of its atoms, was held as in the crystal. The rest was relaxed on 15 k-points, and the energy is on 36 k-points, with Methfessel–Paxton smearing of 0.2 eV and, where its faces differ, a dipole correction. A relaxation had that only if the slab has a gap and its two vacuum levels differ by over 1 eV. The closed cell has the same points in the plane, and its cut was opened by lengthening its third vector, with fewer points along that as it opens, which can move the curve's tail by up to 3% of the work. All values are from plane waves to 600 eV and the PAW datasets Ni_sv_GW, Al and C_GW_new. Stresses were corrected for the basis's Pulay stress. Moments, parallel on each face, were tried on any d elements among the atoms that lose bonds. A magnetic state is given if it's over 4 meV lower, so where moments are just setting in, a traction can be too high by a few per cent of the peak. PBEsol, RPBE and r²SCAN+rVV10 repeated the key energies, and the traction at r²SCAN's peak, as single points on its structures, strained to their own lattices, but for r²SCAN+rVV10, which is on r²SCAN's. The other functionals had the starting moments of r²SCAN's magnetic states, and tried no others. Bader's charges are from critic2. Neighbours are listed out to 3.02 Å, or to 1.22 times the nearest one's distance if that is more, and gaps are those on the k-mesh. There is no spin–orbit coupling, zero-point motion or temperature.", "known_errors": "Values of this sort haven't been checked against measurements. In a few tests, a finer k-mesh, a thicker slab or single points in a second code, our DFT code, moved a guest's change in the relaxed work by about 0.01 eV, or under 1% of its cell's work. A harder search of 9 random cases moved none by over 0.01 eV. Those forms are included, but a face, or a guest on a site, may have a lower one too. The changes in the rigid work and the traction depend far more on the guest's form, and on how it lies to the cut: with N in AlN, two equally low forms give the first as 0.0 and −1.0 eV. ", "doubts": ["Some of these results are doubtful; see the notes after them."], "change_in_the_relaxed_work_eV_per_guest": {"r2SCAN": -1.82, "PBEsol": -1.64, "RPBE": -1.56, "r2SCAN+rVV10": -1.8}, "agreement_on_that_change": "The methods agree on the sign. They span 0.26 eV, or 15% of their mean size.", "change_in_the_relaxed_work_percent": {"r2SCAN": -17.7, "PBEsol": -15.6, "RPBE": -18.1, "r2SCAN+rVV10": -15.5}, "change_in_the_peak_traction_percent": {"r2SCAN": 7.8, "PBEsol": 9.5, "RPBE": 10.0, "r2SCAN+rVV10": 7.9}, "agreement_on_the_traction's_change": "The methods agree on the sign. They span 2.2 percentage points, or 25% of their mean size.", "relaxed_work_of_separation_J_per_m2": {"with_guests": {"r2SCAN": 2.92, "PBEsol": 3.06, "RPBE": 2.36, "r2SCAN+rVV10": 3.41}, "clean": {"r2SCAN": 3.55, "PBEsol": 3.62, "RPBE": 2.88, "r2SCAN+rVV10": 4.03}}, "peak_traction_GPa": {"with_guests": {"r2SCAN": 30.2, "PBEsol": 29.6, "RPBE": 25.1, "r2SCAN+rVV10": 31.3}, "clean": {"r2SCAN": 28.0, "PBEsol": 27.0, "RPBE": 22.9, "r2SCAN+rVV10": 29.0}}, "cut": {"bonds_broken_in_the_cell": "16 Ni–Al of 2.48 Å, 8 Ni–Ni of 2.86 Å, 8 Al–Al of 2.86 Å", "outermost_atoms": "4 Ni + 4 Al on both faces", "gap_between_its_atomic_planes_ang": 2.02}, "perfect_crystal_r2SCAN": {"space_group": "Pm-3m (221)", "conventional_cell_to_which_the_indices_refer": {"a_ang": 2.86}, "atoms": [{"element": "Ni", "neighbours_ang": "8 Al at 2.477, 6 Ni at 2.860", "bader_charge_e": -1.86}, {"element": "Al", "neighbours_ang": "8 Ni at 2.477, 6 Al at 2.860", "bader_charge_e": 1.86}]}, "guest_in_the_crystal_r2SCAN": {"distance_from_the_cut's_middle_ang": 0.0, "neighbours_ang": "2 Al at 1.873, 4 Ni at 1.943", "bader_charge_e": -1.89, "expansion_along_the_normal_on_the_coarser_mesh_ang": 0.14, "that_on_the_finer_mesh_estimated_from_its_remaining_stress_ang": 0.16, "starts_on_the_coarser_mesh": [{"start": "one of the search's", "energy_eV": 0.13, "distance_from_the_cut's_middle_ang": 0.0, "neighbours_ang": "2 Ni at 1.813, 4 Al at 2.021"}, {"start": "one of the search's", "ended": "as the one given"}, {"start": "a shake of the best", "energy_eV": 0.0}], "structure": {"cell_ang": [[5.721, -4.045, 0.0], [5.721, 4.045, 0.0], [0.0, -2.023, 14.299]], "atoms_ang": ["Ni 0.057 2.163 1.061", "Al -1.441 0.334 1.307", "Ni -0.021 4.162 3.067", "Al -1.441 2.180 3.136", "Ni -0.012 6.122 5.121", "Al -1.441 4.109 5.119", "Ni -0.012 8.099 7.183", "Al -1.441 6.065 7.156", "Ni -0.003 10.054 9.175", "Al -1.441 8.021 9.194", "Ni 0.013 11.973 11.141", "Al -1.441 9.949 11.177", "Ni -0.042 14.050 13.307", "Al -1.441 11.795 13.006", "Ni 2.880 2.124 1.006", "Al 1.422 0.111 1.060", "Ni 2.825 4.201 3.172", "Al 1.446 2.146 3.084", "Ni 2.841 6.121 5.137", "Al 1.409 4.100 5.136", "Ni 2.850 8.075 7.129", "Al 1.407 6.065 7.156", "Ni 2.850 10.052 9.191", "Al 1.409 8.029 9.177", "Ni 2.859 12.012 11.246", "Al 1.446 9.983 11.229", "Ni 2.781 14.012 13.252", "Al 1.422 12.018 13.252", "Ni 5.678 2.124 1.006", "Al 4.279 0.038 1.003", "Ni 5.734 4.201 3.172", "Al 4.279 2.144 3.106", "Ni 5.718 6.121 5.137", "Al 4.279 4.098 5.154", "Ni 5.708 8.075 7.129", "Al 4.279 6.065 7.156", "Ni 5.709 10.052 9.191", "Al 4.279 8.031 9.158", "Ni 5.700 12.012 11.246", "Al 4.279 9.985 11.207", "Ni 5.778 14.012 13.252", "Al 4.279 12.092 13.309", "Ni 8.502 2.163 1.061", "Al 7.137 0.111 1.060", "Ni 8.580 4.162 3.067", "Al 7.113 2.146 3.084", "Ni 8.570 6.122 5.121", "Al 7.150 4.100 5.136", "Ni 8.571 8.099 7.183", "Al 7.152 6.065 7.156", "Ni 8.561 10.054 9.175", "Al 7.150 8.029 9.177", "Ni 8.546 11.973 11.141", "Al 7.113 9.983 11.229", "Ni 8.601 14.050 13.307", "Al 7.137 12.018 13.252", "C -7.162 3.031 0.007"]}}, "guest_on_a_face_r2SCAN": {"face": "upper", "height_over_the_host's_outermost_atom_ang": 0.36, "neighbours_ang": "2 Ni at 1.783, 2 Al at 2.055, 1 Al at 2.396", "bader_charge_e": -1.75, "work_function_eV": {"upper_face": 4.79, "lower_face": 4.85}, "starts_on_the_coarser_mesh": [{"start": "one of the search's", "energy_eV": 0.01}, {"start": "a shake of the best", "ended": "as the one given"}], "structure": {"cell_ang": [[5.721, -4.045, 0.0], [5.721, 4.045, 0.0], [0.0, 0.0, 24.6]], "atoms_ang": ["Ni -0.002 2.053 6.351", "Al -1.431 0.031 6.173", "Ni 0.000 4.070 8.295", "Al -1.435 2.051 8.256", "Ni -0.002 6.092 10.279", "Al -1.430 4.066 10.298", "Ni 0.000 8.091 12.318", "Al -1.430 6.068 12.318", "Ni 0.000 10.094 14.320", "Al -1.431 8.074 14.342", "Ni 0.008 12.119 16.362", "Al -1.395 10.090 16.332", "Ni -0.291 14.130 18.398", "Al -1.432 12.108 18.465", "Ni 2.862 2.053 6.351", "Al 1.430 0.029 6.168", "Ni 2.860 4.070 8.295", "Al 1.430 2.052 8.254", "Ni 2.862 6.092 10.279", "Al 1.430 4.070 10.299", "Ni 2.860 8.091 12.318", "Al 1.430 6.068 12.318", "Ni 2.860 10.094 14.320", "Al 1.430 8.068 14.345", "Ni 2.852 12.119 16.362", "Al 1.430 10.090 16.325", "Ni 3.151 14.130 18.398", "Al 1.430 12.108 18.510", "Ni 5.725 2.054 6.352", "Al 4.291 0.031 6.173", "Ni 5.721 4.080 8.295", "Al 4.295 2.051 8.256", "Ni 5.723 6.091 10.271", "Al 4.290 4.066 10.298", "Ni 5.721 8.091 12.318", "Al 4.290 6.068 12.318", "Ni 5.739 10.096 14.389", "Al 4.291 8.074 14.342", "Ni 5.729 12.104 16.360", "Al 4.255 10.090 16.332", "Ni 5.775 14.132 18.275", "Al 4.292 12.108 18.465", "Ni 8.576 2.054 6.352", "Al 7.151 0.032 6.167", "Ni 8.580 4.080 8.295", "Al 7.151 2.050 8.261", "Ni 8.579 6.091 10.271", "Al 7.151 4.062 10.298", "Ni 8.581 8.091 12.318", "Al 7.151 6.068 12.318", "Ni 8.563 10.096 14.389", "Al 7.151 8.081 14.345", "Ni 8.573 12.104 16.360", "Al 7.151 10.089 16.470", "Ni 8.526 14.132 18.275", "Al 7.151 12.110 18.509", "C 7.151 1.996 18.865"]}}, "clean_slab_r2SCAN": {"work_function_eV": 4.87, "largest_move_from_the_crystal's_sites_ang": 0.11}, "rigid_opening_with_guests_r2SCAN": {"columns": ["opening_ang", "energy_J_per_m2", "traction_GPa", "largest_moment_muB"], "rows": ["0 | 0.0 | -0.65 | –", "0.25 | 0.328 | 23.1 | –", "0.45 | 0.868 | 29.6 | –", "0.56 | 1.197 | 30.2 | –", "0.65 | 1.467 | 30.0 | –", "0.9 | 2.157 | 25.1 | –", "1.4 | 3.129 | 13.7 | –", "2.2 | 3.729 | 3.64 | –", "apart | 3.98 | – | 0.22"]}, "rigid_opening_clean_r2SCAN": {"columns": ["opening_ang", "energy_J_per_m2", "traction_GPa"], "rows": ["0 | 0.0 | 0.17", "0.25 | 0.322 | 21.9", "0.45 | 0.831 | 27.7", "0.52 | 1.025 | 28.0", "0.65 | 1.386 | 27.3", "0.9 | 2.027 | 23.4", "1.4 | 2.935 | 13.7", "2.2 | 3.5 | 3.41", "apart | 3.744 | –"]}, "notes_on_the_results": {"doubts": ["From either of two starts, a single point for PBEsol's value kept under half the moments of the state that it repeats, so it may be another magnetic state's.", "From either of two starts, a single point for RPBE's value kept under half the moments of the state that it repeats, so it may be another magnetic state's."]}, "run_times": ["r²SCAN relaxation of the crystal, in VASP (2 atoms): 230 s on 16 vCPUs (AMD EPYC).", "a search of cuts and their faces on the learned potential PET-MAD (14 atoms): 77 s on 16 vCPUs (AMD EPYC).", "r²SCAN relaxation of a slab, in VASP (14 atoms): 1,736 s on 16 vCPUs (AMD EPYC).", "r²SCAN trial of moments, in VASP (14 atoms): 523 s on 16 vCPUs (AMD EPYC).", "r²SCAN relaxation of a slab, from a shake, in VASP (14 atoms): 1,610 s on 16 vCPUs (AMD EPYC).", "a search of faces in a wider cell on the learned potential PET-MAD (56 atoms): 253 s on 16 vCPUs (Intel Xeon).", "r²SCAN relaxation of a slab, in VASP, 4 runs (56 to 57 atoms): 1,291 to 5,498 s each on 32 vCPUs (AMD EPYC).", "r²SCAN trial of moments, in VASP, 4 runs (56 to 57 atoms): 2,911 to 5,514 s each on 32 vCPUs (AMD EPYC, Intel Xeon).", "r²SCAN relaxation of a slab, from a shake, in VASP, 2 runs (56 to 57 atoms): 6,139 to 6,323 s each on 32 vCPUs (AMD EPYC).", "a search of a guest's sites on the learned potential PET-MAD (56 atoms): 109 s on 16 vCPUs (Intel Xeon).", "r²SCAN single point of the closed cell, in VASP, 3 runs (56 to 57 atoms): 1,421 to 3,600 s each on 32 vCPUs (AMD EPYC).", "r²SCAN single point of a slab, in VASP, 5 runs (56 to 57 atoms): 3,009 to 16,682 s each on 32 vCPUs (AMD EPYC, Intel Xeon).", "r²SCAN single point of a partly opened cut, in VASP, 14 runs (56 to 57 atoms): 2,170 to 13,933 s each on 32 vCPUs (AMD EPYC, Intel Xeon).", "PBEsol relaxation of the crystal, in VASP (2 atoms): 21 s on 16 vCPUs (AMD EPYC).", "PBEsol single point of the closed cell, in VASP, 2 runs (56 to 57 atoms): 3,093 to 3,955 s each on 32 vCPUs (Intel Xeon).", "PBEsol single point of a slab, in VASP, 5 runs (56 to 57 atoms): 1,531 to 6,826 s each on 32 vCPUs (AMD EPYC, Intel Xeon).", "PBEsol single point of a partly opened cut, in VASP, 2 runs (56 to 57 atoms): 1,914 to 2,195 s each on 32 vCPUs (AMD EPYC).", "RPBE relaxation of the crystal, in VASP (2 atoms): 35 s on 16 vCPUs (AMD EPYC).", "RPBE single point of the closed cell, in VASP, 2 runs (56 to 57 atoms): 1,835 to 2,311 s each on 32 vCPUs (AMD EPYC).", "RPBE single point of a slab, in VASP, 5 runs (56 to 57 atoms): 2,106 to 8,519 s each on 32 vCPUs (AMD EPYC, Intel Xeon).", "RPBE single point of a partly opened cut, in VASP, 2 runs (56 to 57 atoms): 1,658 to 2,249 s each on 32 vCPUs (AMD EPYC).", "r²SCAN+rVV10 single point of the closed cell, in VASP, 2 runs (56 to 57 atoms): 1,613 to 2,593 s each on 32 vCPUs (AMD EPYC).", "r²SCAN+rVV10 single point of a slab, in VASP, 4 runs (56 to 57 atoms): 2,456 to 29,357 s each on 32 vCPUs (AMD EPYC, Intel Xeon).", "r²SCAN+rVV10 single point of a partly opened cut, in VASP, 2 runs (56 to 57 atoms): 2,231 to 2,242 s each on 32 vCPUs (AMD EPYC).", "a search of a guest's sites under the faces on the learned potential PET-MAD, 2 runs (56 atoms): 50 to 55 s each on 16 vCPUs (AMD EPYC, Intel Xeon).", "a search of a guest's sites in the crystal on the learned potential PET-MAD (56 atoms): 306 s on 16 vCPUs (AMD EPYC).", "r²SCAN relaxation of the crystal with its guest, in VASP, 2 runs (57 atoms): 3,112 to 4,115 s each on 32 vCPUs (AMD EPYC, Intel Xeon).", "r²SCAN relaxation of the crystal with its guest, from a shake, in VASP (57 atoms): 4,945 s on 32 vCPUs (Intel Xeon)."]}